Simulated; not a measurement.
{"material": "amorphous As₅Ge₅Si₅Te₈₅", "family": "chalcogenide glasses", "design": {"Ge": 5, "As": 5, "Sb": 0, "Si": 5, "Ga": 0, "chalcogens": {"Te": 100}}, "nominal_atomic_percent": {"As": 5, "Ge": 5, "Si": 5, "Te": 85.0}, "method": "One small cell of this glass, which a learned potential quenched from the melt. r²SCAN-D3 in the DFT code relaxed the atoms without spin, in a cell whose volume the potential had set, and HSE06 was run on the result. A gap lies between a cell's highest filled and lowest empty levels at Γ. The gap without tail states leaves about four orbitals per hundred atoms out of each band. The formation energy is from the elements' crystals, with no correction. The quench is many orders of magnitude faster than any real melt's, and the glass has no hydrogen or pores, so a deposited film may be denser or lighter. This composition may crystallise or unmix when it is really melted. In tests r²SCAN-D3 lowered the potential's resting cells by 20 to 75 meV/atom, so the potential's structures are approximate.", "check_against_measurements": "None of these values has been checked against measurements.", "atoms_in_the_cell": {"As": 4, "Ge": 4, "Si": 4, "Te": 68}, "shows_crystalline_order": false, "formation_energy_ev_per_atom": 0.09, "r2scan_gap_ev": 0.35, "r2scan_gap_without_tail_states_ev": 0.977, "hse06_gap_ev": 0.578, "hse06_gap_without_tail_states_ev": 1.322, "relaxation": {"converged": true, "steps": 18, "energy_change_ev": -4.142, "largest_force_left_ev_per_angstrom": 0.042}, "structure_from_the_learned_potential": {"cubic_cell_side_angstrom": 14.187, "positions_angstrom": {"As": [[13.196, 2.496, 10.069], [1.417, 7.699, 4.902], [1.823, 13.498, 11.067], [7.242, 2.108, 7.15]], "Ge": [[4.092, 2.593, 0.265], [7.569, 1.491, 14.049], [9.021, 8.943, 12.317], [7.32, 8.58, 1.868]], "Si": [[11.419, 10.011, 6.828], [9.456, 13.268, 6.944], [3.704, 0.446, 8.334], [3.886, 9.123, 2.52]], "Te": [[1.613, 9.962, 6.232], [6.536, 8.146, 9.316], [9.381, 7.73, 0.429], [1.482, 5.317, 1.176], [9.411, 13.843, 13.992], [12.561, 8.467, 0.723], [6.967, 2.278, 11.57], [8.375, 3.615, 1.153], [6.978, 10.553, 12.524], [10.098, 6.4, 3.607], [9.117, 0.93, 8.627], [8.734, 7.046, 10.552], [4.083, 7.434, 4.43], [1.628, 13.113, 3.639], [5.227, 13.943, 10.246], [4.232, 9.368, 7.092], [3.231, 9.602, 11.352], [11.745, 0.417, 10.785], [7.727, 4.343, 8.482], [12.963, 6.293, 3.047], [9.603, 14.17, 4.573], [12.179, 3.126, 1.791], [1.167, 11.436, 0.24], [5.06, 4.064, 12.466], [13.157, 8.947, 11.971], [11.618, 12.293, 7.853], [5.108, 8.126, 0.562], [11.107, 4.126, 9.714], [0.084, 9.9, 9.432], [4.806, 13.786, 6.206], [5.861, 6.055, 7.428], [5.419, 0.417, 0.832], [1.407, 9.248, 2.098], [7.174, 7.052, 3.969], [12.101, 3.935, 6.593], [3.925, 4.295, 2.227], [4.455, 3.706, 5.942], [1.697, 1.639, 14.096], [3.06, 1.162, 4.693], [10.378, 6.468, 6.357], [7.501, 11.675, 7.003], [10.514, 10.876, 3.304], [8.982, 2.695, 5.161], [7.362, 11.095, 2.593], [3.732, 11.499, 13.375], [2.056, 1.94, 11.344], [12.13, 11.304, 1.082], [4.38, 11.208, 9.335], [12.739, 4.149, 13.447], [12.472, 0.329, 1.542], [13.649, 13.138, 12.22], [6.708, 3.253, 3.383], [9.024, 9.283, 6.527], [2.488, 6.993, 9.216], [13.359, 0.075, 4.169], [3.37, 2.951, 8.455], [14.124, 4.181, 4.589], [13.633, 1.664, 7.588], [10.928, 10.575, 11.632], [1.389, 13.451, 8.447], [12.402, 8.197, 8.276], [8.376, 12.766, 11.623], [2.308, 6.772, 13.132], [1.341, 5.841, 6.856], [4.627, 11.436, 3.18], [0.829, 5.653, 11.032], [10.171, 3.935, 12.408], [12.837, 10.056, 4.749]]}}, "structure_relaxed_by_dft": {"cubic_cell_side_angstrom": 14.187, "positions_angstrom": {"As": [[13.375, 2.379, 9.684], [1.327, 7.703, 4.929], [1.603, 13.506, 11.201], [6.418, 2.242, 7.418]], "Ge": [[4.173, 2.293, 0.353], [7.775, 1.354, 14.177], [9.407, 8.87, 12.034], [7.443, 8.714, 1.693]], "Si": [[11.446, 9.983, 6.978], [9.568, 13.334, 7.239], [3.47, 0.4, 8.346], [3.912, 8.911, 2.194]], "Te": [[1.996, 9.862, 6.226], [6.553, 8.357, 9.651], [9.401, 7.487, 0.258], [1.808, 5.217, 0.696], [9.402, 13.562, 13.793], [11.937, 8.358, 0.941], [7.319, 2.389, 11.844], [8.358, 3.259, 1.717], [7.217, 10.356, 12.075], [9.606, 6.297, 3.826], [9.671, 1.44, 8.299], [8.894, 6.926, 10.367], [3.697, 7.075, 3.958], [0.911, 12.909, 4.433], [4.684, 13.979, 10.456], [4.579, 9.227, 6.985], [2.839, 10.245, 11.495], [11.587, 0.775, 10.815], [7.304, 4.244, 8.915], [12.925, 6.34, 2.869], [9.153, 13.858, 4.752], [11.974, 4.138, 1.431], [1.781, 12.207, 0.841], [5.023, 3.722, 12.492], [13.419, 8.837, 11.983], [11.775, 12.293, 7.916], [5.343, 8.07, 0.271], [11.878, 4.526, 9.241], [0.343, 9.589, 9.502], [4.575, 13.659, 6.251], [5.935, 6.346, 7.673], [5.611, 0.195, 0.844], [1.571, 9.395, 1.413], [7.063, 7.412, 3.918], [12.063, 3.683, 5.971], [4.044, 4.167, 2.173], [4.576, 3.53, 6.035], [1.741, 1.279, 0.296], [2.805, 0.774, 4.559], [9.96, 6.706, 6.534], [7.637, 12.006, 8.084], [10.221, 10.965, 3.637], [8.451, 2.359, 5.706], [7.237, 11.359, 1.849], [4.0, 11.932, 13.44], [1.356, 1.906, 11.826], [11.828, 11.667, 1.423], [4.405, 11.35, 9.438], [13.252, 4.5, 13.219], [12.106, 0.274, 1.725], [13.304, 13.172, 12.177], [6.381, 2.602, 3.548], [8.974, 9.426, 6.827], [3.128, 6.987, 8.841], [12.747, 0.112, 4.408], [3.377, 2.911, 8.552], [0.147, 4.152, 4.467], [13.611, 1.629, 7.2], [11.351, 10.644, 11.764], [1.152, 13.519, 8.578], [12.708, 8.072, 8.022], [8.458, 12.684, 11.168], [2.401, 6.866, 12.761], [1.514, 5.636, 6.604], [5.088, 10.801, 3.481], [1.398, 5.526, 10.567], [10.82, 4.657, 11.809], [12.558, 9.904, 4.732]]}}, "run_times": ["a learned potential's quench at 0.5 K/ps in LAMMPS, 4 melts to a run, 4 runs (400 atoms): 4,017 to 5,995 s each on 4 vCPUs (AMD EPYC).", "a learned potential's quench of 6 small cells in LAMMPS (80 atoms): 265 s on 4 vCPUs (AMD EPYC).", "r²SCAN-D3 relaxation, 6 runs (80 atoms): 149 to 607 s each on 16 vCPUs (AMD EPYC, Intel Xeon).", "r²SCAN-D3 single point, 6 runs (80 atoms): 10 to 29 s each on 16 vCPUs (AMD EPYC, Intel Xeon).", "HSE06 single point, 6 runs (80 atoms): 39 to 86 s each on 16 vCPUs (AMD EPYC, Intel Xeon)."]}